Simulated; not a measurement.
{"formula": "SrTiSi3O9", "space_group": "P-6c2", "property": "effective masses", "method": {"name": "r²SCAN without spin–orbit coupling or phonons, as the bare bands' conductivity masses, averaged over each edge's carriers at 300 K", "program": "The DFT code and BoltzTraP2 26.3.1"}, "notes": ["A carrier's mass is the harmonic mean over directions.", "The distance to the next band is the least at one k-point, among the states within 0.1 eV of the edge.", "The remaining notes are on the crystal's structure and ground state.", "In a wide-gap oxide of Ti, V, Nb, Ta, Mo or W, the gap in r²SCAN is typically 0 to 15% below the measured edge of absorption, by our tests."], "caution": "Some of these results are doubtful; see the notes after them.", "values": {"electron_mass_mₑ": 5.6, "electron_masses_by_direction_mₑ": {"in the ab plane": 38, "along c": 2.1}, "electron_density_of_states_mass_mₑ": 8.0, "effective_density_of_conduction_states_at_300_K_per_cm3": 5.6e+20, "conduction_bottom_at": "Γ", "distance_to_the_next_conduction_band_eV": 0.02, "hole_mass_mₑ": 2.8, "hole_masses_by_direction_mₑ": {"in the ab plane": 7.3, "along c": 1.2}, "hole_density_of_states_mass_mₑ": 7.2, "effective_density_of_valence_states_at_300_K_per_cm3": 4.8e+20, "valence_top_at": "M", "distance_to_the_next_valence_band_eV": 0.12}, "structure": {"cell": {"a": 6.515, "c": 9.82}, "sites": [["Sr", "2a", 0, 0, 0], ["Ti", "2c", "1/3", "2/3", 0], ["Si", "6k", 0.4383, 0.0429, 0.25], ["O", "6k", 0.4104, 0.2791, 0.25], ["O", "12l", 0.0978, 0.4086, 0.1124]], "relaxed_in": "r²SCAN", "starting_structure": "a guess, made by putting other elements into a known structure and scaling its cell"}, "ground_state": {"method": "r²SCAN", "program": "dft", "energy_above_hull_meV_per_atom": 8, "magnetic_order": "none"}, "notes_on_the_results": {"on_the_method": {"known_error": "We have no test on bands as narrow as its electrons', whose masses depend strongly on the functional, and whose real carriers often hop as small polarons, while in our tests the holes' masses of nine semiconductors were 13% off HSE06's."}}, "run_times": {"this_property": ["r²SCAN single point with band energies, 5 runs (28 atoms, 48 k-points): from 12 s (bands at 24 k-points) to 68 s (bands at 320 k-points) on 16 vCPUs (AMD EPYC), summing to 3.6 min.", "BoltzTraP2, band interpolation and Boltzmann transport (28 atoms, 10 bands, 280 irreducible k-points): 7 s on 4 vCPUs (AMD EPYC).", "Together these used 58 vCPU-minutes."]}}